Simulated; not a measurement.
{"material": "I4/mmm Gd₂BiO₂(101) on R-3c TeO₃(11-20)", "family": "metals on semiconductors and insulators", "design": {"substrate": "TeO3", "film": "Gd2BiO2", "fit": 1}, "method": "One abrupt interface between two stoichiometric slabs in vacuum, at 0 K, with the film strained to the substrate. Indices are on the axes of each space group's standard setting. Each crystal was relaxed beforehand in r²SCAN+rVV10 in VASP. The learned potential PET-MAD ranked its faces and endings, and with D3 chose the arrangement, and but for magnetic metals and some other magnets set the film's thinning and inner displacements and each slab's far face, which DFT holds as they are. r²SCAN+rVV10 in our DFT code (PAW, 480 eV, dipole correction) relaxed up to 6 Å on each side of the interface, and the same atoms of each slab alone, for up to three pairs of endings. The values are those of the pair with the highest work of separation less the cost of its two cuts, which is the potential's less what the bare slabs gain in DFT. Band edges are those of the unstrained bulk crystals in HSE06, plus any spin–orbit shift from r²SCAN in VASP, lined up by the atoms' potentials in each slab's middle, and followed to the interface along any field there.", "check_against_measurements": {"summary": "The barriers were compared with published measurements on 249 pairs, whatever face was measured and with a pair's two barriers related by its measured gap, and were 0.45 eV off for electrons and 0.53 for holes (root mean square), with the largest misses on wide gaps. Their differences between two substrates under one metal beat predicting none, though for electrons only narrowly without the gaps of over 5 eV, but those between two metals on one substrate didn't: they were 0.44 eV off against 0.38, though 70% of those measured at 0.2 eV or more had the right sign. The works were compared with those of 62 pairs, mostly from liquid drops on ceramics or glass and then raised by 28% (the median by which the solid metals' calculated surface energies exceed their liquids' measured surface tensions), and were 0.76 J/m² too high on average, most of all on nitrides, SiC and diamond, and their differences were worse than predicting none (1.04 against 0.54 J/m²). The dipole is unchecked. Where two metals' barriers were calculated to differ by 0.65 eV or more, the measured difference was typically a third of that, so a ranking of metals is the calculation's, and may not hold in real contacts. The 25 electron barriers that were calculated at 0.6 eV or less, with 1.5 eV or more for holes, were 0.5 eV too low on average. About a fifth of the library was added after this comparison: most of its magnets, ordered alloys and semimetals, every crystal of over 24 atoms, and those with Pr, Nd or a noble gas. Eleven electron barriers with those metals, seven of them Cr's, were then 0.77 eV off, or 0.43 without Cr on BN, which was 2.2 eV too low. Three more were stopped unfinished.", "properties": {"electron barrier": {"bar": "missed, with an error in a change of substrate of 0.63 eV, against a bar of 0.40 and 1.31 for predicting no change", "least_change_taken_as_resolved": "0.65 eV"}, "hole barrier": {"bar": "missed, with an error in a change of substrate of 0.80 eV, against a bar of 0.40 and 1.71 for predicting no change", "least_change_taken_as_resolved": "0.8 eV"}}, "failed": {"a barrier's change between two metals on one substrate": "an error of 0.44 eV, against a bar of 0.40 and 0.38 for predicting no change", "work of separation": "an error in a change of 1.04 J/m², against a bar of 0.45 and 0.54 for predicting no change"}}, "known_limit": "Against measurements of liquid metals on crystals with a gap, this method's works of separation did worse than predicting no change. They are those of ideal, clean faces, and can be many times the measured ones, above all on diamond, SiC and nitrides. Where our DFT code holds a lanthanide's 4f shell in the core, it uses pslibrary's PAW files with an added f projector. That projector was set by agreement with VASP, so a repeat in VASP isn't wholly independent. Our DFT code often warns that a k-mesh, which is shifted off Γ, lacks the crystal's symmetry. For 107 bulk crystals with that warning, the HSE06 gaps were within 0.1 eV of VASP's. Its effect on the slabs is untested.", "warnings": ["The 4f electrons of Gd are held in the core, as for a trivalent atom, by pslibrary's PAW files with an added f projector that was set by agreement with VASP.", "Nothing tests how far the two crystals would react in time, or whether this interface could be grown. Other faces, endings or oxygen contents can give very different values."], "caution": "Some of these results are doubtful; see the notes after them.", "substrate": {"formula": "TeO3", "space_group": "R-3c", "lattice_lengths_A": [4.883, 4.883, 13.041], "face": "(11-20)", "cells_in_the_ending": 1, "outer_planes_before_relaxing": "O, O₂ at 0.8 Å, Te₂ at 1.6 Å, O₃ at 2.4 Å (the cut goes through a plane of O₃, and leaves it partly filled, with O)", "on_the_relaxed_bare_face": "each element's outermost atom lies at a depth of 0.0 Å for O and 1.8 Å for Te", "hse06_gap_eV": 3.15, "r2scan_rvv10_gap_without_spin_orbit_coupling_eV": 2.13, "spin_orbit_coupling_included": true, "bare_ionisation_energy_eV": 9.99, "bare_electron_affinity_eV": 6.84}, "film": {"formula": "Gd2BiO2", "space_group": "I4/mmm", "lattice_lengths_A": [3.882, 3.882, 13.511], "face": "(101)", "cells_in_the_ending": 1, "outer_planes_before_relaxing": "O, Gd at 0.3 Å, Gd at 1.6 Å, O at 1.9 Å", "on_the_relaxed_bare_face": "each element's outermost atom lies at a depth of 0.0 Å for O, 0.5 Å for Gd and 2.4 Å for Bi", "note": "The lattice lengths are the unstrained crystal's, and the bare levels the strained film's.", "bare_work_function_eV": 2.19}, "fit": "4 cells of Gd₂BiO₂(101) on 3 of TeO₃(11-20), with [13-1] along [1-102], in 110.3 Å² and 272 atoms; the film is strained by +1.2% and −0.1% in the plane and −0.2% along its normal", "values": {"electron_barrier_eV": -0.21, "hole_barrier_eV": 3.35, "work_of_separation_J_per_m2": 3.34, "shortest_distance_across_A": 2.05, "interface_dipole_eV": -4.44}, "standard_errors": {"electron_barrier_eV": 0.21, "hole_barrier_eV": 0.21, "interface_dipole_eV": 0.21}, "definitions": {"electron_barrier_eV": "The substrate's conduction edge less the Fermi level.", "hole_barrier_eV": "The Fermi level less the substrate's valence edge.", "work_of_separation_J_per_m2": "The energy to part the interface into two relaxed slabs, with the film still strained.", "shortest_distance_across_A": "The shortest distance between an atom of the substrate and one of the film.", "interface_dipole_eV": "How far joining raises the film's levels against the substrate's, from where a common vacuum level puts them.", "standard_errors": "Rough allowances for tied endings, a field in a slab, charge in r²SCAN's bands or a semimetal's gap on the k-mesh. They aren't statistical, and leave out the method's own error."}, "search": ["the learned potential PET-MAD, with D3's dispersion, relaxed 72 placings of 6 pairs of endings, and has a work of separation of 3.70 J/m² for this one", "TeO₃ ends, before relaxing and in one cell of its face, in O, O₂ at 0.8 Å, Te₂ at 1.6 Å, O₃ at 2.4 Å (the cut goes through a plane of O₃, and leaves it partly filled, with O)", "Gd₂BiO₂ ends, before relaxing and in one cell of its face, in O, Gd at 0.3 Å, Gd at 1.6 Å, O at 1.9 Å", "the potential has no spin, and was given Y in place of Gd"], "other_endings": ["in the same DFT with Gd₂BiO₂ ending in Gd, O at 0.3 Å, Bi at 1.2 Å, O at 2.2 Å, which ranks 0.78 J/m² behind: electron barrier −0.03 eV, hole barrier 3.18 eV, dipole −4.28 eV and work of separation 2.66 J/m², with a bare work function of 2.53 eV for Gd₂BiO₂ and Bi–O nearest across (its joined cell's furthest atom, of Bi, moved 1.88 Å; less sure, for charge in r²SCAN's own bands, a negative barrier, states deep in a bare slab's gap, a rearranged joined cell, a rearranged bare slab and an unsettled relaxation)", "in the same DFT with Gd₂BiO₂ ending in Bi, O at 0.9 Å, Gd at 1.2 Å, Gd at 2.5 Å, which ranks 0.98 J/m² behind: electron barrier −0.17 eV, hole barrier 3.32 eV, dipole −2.91 eV and work of separation 2.38 J/m², with a bare work function of 3.76 eV for Gd₂BiO₂ and Bi–O nearest across (its joined cell's furthest atom, of Gd, moved 1.89 Å; less sure, for charge in r²SCAN's own bands, a negative barrier, states deep in a bare slab's gap, a rearranged joined cell, a rearranged bare slab and an unsettled relaxation)"], "bonding": "shortest distance across 2.05 Å (O–Te, the film's atom first); contacts within 1.17 times their covalent radii and 0.7 Å of both atoms' shortest: O–Te 0.9 per nm² at 2.05 Å, Gd–O 18.1 per nm² at 2.24–2.72 Å, Gd–Te 0.9 per nm² at 2.97 Å", "structure": {"cell_A": [[5.76, 7.096, 0.0], [-9.783, 7.096, 0.0], [0.0, 0.0, 48.0]], "symbols": "O O O Te Te O O O O O O Te Te O O O O O O Te Te O O O O O O Te Te O O O O O O Te Te O O O O O O Te Te O O O O O O Te Te O O O O O O Te Te O O O O O O Te Te O O O O O O Te Te O O O O O O Te Te O O O O O O Te Te O O O O O O Te Te O O O O O O Te Te O O O O O O Te Te O O O O O O Te Te O O O O O O Te Te O O O O O O Te Te O O O O O O Te Te O O O O O O Te Te O O O O O O Te Te O O O O O O Te Te O O O O O O Te Te O O O O O O Te Te O O O Bi O Gd Gd O Bi O Gd Gd O Bi O Gd Gd O Bi O Gd Gd O Bi O Gd Gd O Bi O Gd Gd O Bi O Gd Gd O Bi O Gd Gd O Bi O Gd Gd O Bi O Gd Gd O Bi O Gd Gd O Bi O Gd Gd O Bi O Gd Gd O Bi O Gd Gd O Bi O Gd Gd O Bi O Gd Gd O", "substrate_atoms": 192, "positions_from_the_learned_potential_A": [[-1.28, 11.51, 7.15], [-2.78, 11.56, 7.48], [-1.88, 9.0, 8.1], [-1.7, 10.71, 8.89], [-2.02, 7.06, 8.81], [-7.28, 5.3, 9.74], [-3.71, 7.55, 9.57], [0.02, 10.18, 9.59], [-2.7, 10.07, 10.41], [-1.03, 7.65, 10.35], [-4.72, 5.32, 10.52], [0.58, 7.09, 11.26], [-4.89, 3.55, 11.27], [0.71, 8.86, 11.96], [-0.78, 11.15, 12.11], [-8.14, 6.6, 12.11], [-5.56, 6.56, 12.83], [-3.36, 11.18, 12.85], [-1.87, 8.87, 13.0], [-1.72, 10.64, 13.73], [-2.01, 7.1, 13.73], [-1.58, 12.42, 14.41], [-3.63, 7.59, 14.6], [-0.1, 10.15, 14.6], [-2.69, 10.15, 15.29], [-1.04, 7.59, 15.29], [-4.75, 5.32, 15.48], [0.58, 7.1, 16.17], [0.87, 10.64, 16.17], [0.72, 8.87, 16.85], [-0.75, 11.14, 17.05], [-8.16, 6.6, 17.05], [-5.57, 6.6, 17.73], [-3.34, 11.14, 17.73], [-1.87, 8.87, 17.92], [-1.72, 10.64, 18.61], [-2.01, 7.1, 18.61], [-1.58, 12.42, 19.3], [-3.63, 7.59, 19.49], [-0.1, 10.15, 19.49], [-2.69, 10.15, 20.17], [-1.04, 7.59, 20.17], [-4.75, 5.32, 20.36], [0.58, 7.1, 21.05], [0.87, 10.64, 21.05], [0.71, 8.88, 21.8], [-0.75, 11.16, 22.04], [-8.17, 6.53, 21.99], [-5.58, 6.63, 22.68], [-3.4, 11.2, 22.7], [-1.92, 8.87, 22.92], [-1.8, 10.64, 23.56], [-1.96, 7.06, 23.61], [-7.29, 5.29, 24.39], [-3.46, 7.71, 24.68], [-0.21, 10.05, 24.58], [-2.81, 10.31, 25.37], [-0.96, 7.55, 25.24], [-4.51, 5.39, 24.9], [-4.65, 6.97, 25.99], [-4.74, 10.67, 25.95], [-4.86, 8.78, 26.67], [-8.31, 7.03, 27.35], [-5.81, 6.02, 27.22], [3.33, 4.42, 7.15], [1.82, 4.47, 7.48], [-7.06, 9.0, 8.1], [2.9, 3.61, 8.89], [-7.2, 7.06, 8.81], [3.08, 5.3, 9.74], [-8.89, 7.55, 9.57], [-5.16, 10.18, 9.59], [1.9, 2.97, 10.41], [-6.21, 7.65, 10.35], [-4.14, 12.41, 10.52], [-4.6, 7.09, 11.26], [-4.31, 10.65, 11.27], [-4.47, 8.86, 11.96], [-5.96, 11.15, 12.11], [2.23, 6.6, 12.11], [4.8, 6.56, 12.83], [1.24, 4.08, 12.85], [-7.05, 8.87, 13.0], [2.88, 3.55, 13.73], [-7.19, 7.1, 13.73], [3.02, 5.32, 14.41], [-8.81, 7.59, 14.6], [-5.28, 10.15, 14.6], [1.91, 3.05, 15.29], [-6.22, 7.59, 15.29], [-4.17, 12.42, 15.48], [-4.6, 7.1, 16.17], [-4.31, 10.64, 16.17], [-4.46, 8.87, 16.85], [-5.93, 11.14, 17.05], [2.2, 6.6, 17.05], [4.79, 6.6, 17.73], [1.26, 4.05, 17.73], [-7.05, 8.87, 17.92], [2.88, 3.55, 18.61], [-7.19, 7.1, 18.61], [3.02, 5.32, 19.3], [-8.81, 7.59, 19.49], [-5.28, 10.15, 19.49], [1.91, 3.05, 20.17], [-6.22, 7.59, 20.17], [-4.17, 12.42, 20.36], [-4.6, 7.1, 21.05], [-4.31, 10.64, 21.05], [-4.45, 8.88, 21.79], [-5.97, 11.19, 21.88], [2.21, 6.55, 21.97], [4.86, 6.59, 22.7], [1.23, 4.11, 22.67], [-7.18, 8.87, 22.79], [2.87, 3.54, 23.44], [-7.23, 7.11, 23.54], [3.21, 5.28, 24.27], [-8.8, 7.67, 24.56], [-5.26, 10.0, 24.19], [1.95, 3.12, 25.21], [-6.26, 7.57, 25.11], [-3.85, 12.5, 25.61], [-0.05, 0.1, 26.15], [0.2, 3.75, 25.72], [-0.14, 1.9, 26.8], [2.25, 6.64, 27.13], [4.64, 6.79, 27.77], [-1.85, 4.42, 7.15], [-3.36, 4.47, 7.48], [-2.46, 1.9, 8.1], [-2.28, 3.61, 8.89], [3.16, 7.06, 8.81], [-2.1, 5.3, 9.74], [1.47, 7.55, 9.57], [-0.56, 3.08, 9.59], [-3.28, 2.97, 10.41], [4.15, 7.65, 10.35], [0.47, 5.32, 10.52], [-4.02, 14.18, 11.26], [0.29, 3.55, 11.27], [0.13, 1.77, 11.96], [-1.36, 4.05, 12.11], [-2.95, 6.6, 12.11], [-0.38, 6.56, 12.83], [-3.94, 4.08, 12.85], [3.31, 8.87, 13.0], [-2.3, 3.55, 13.73], [3.17, 7.1, 13.73], [-2.16, 5.32, 14.41], [1.55, 7.59, 14.6], [-0.68, 3.05, 14.6], [-3.27, 3.05, 15.29], [4.14, 7.59, 15.29], [0.43, 5.32, 15.48], [5.76, 7.1, 16.17], [0.29, 3.55, 16.17], [0.14, 1.77, 16.85], [-1.33, 4.05, 17.05], [-2.98, 6.6, 17.05], [-0.39, 6.6, 17.73], [-3.92, 4.05, 17.73], [3.31, 8.87, 17.92], [-2.3, 3.55, 18.61], [3.17, 7.1, 18.61], [-2.16, 5.32, 19.3], [1.55, 7.59, 19.49], [-0.68, 3.05, 19.49], [-3.27, 3.05, 20.17], [4.14, 7.59, 20.17], [0.43, 5.32, 20.36], [5.76, 7.1, 21.05], [0.29, 3.55, 21.05], [0.13, 1.78, 21.79], [-1.36, 4.15, 21.84], [-3.01, 6.57, 22.07], [-0.35, 6.61, 22.68], [-3.96, 4.03, 22.71], [3.33, 8.85, 22.72], [-2.25, 3.52, 23.38], [3.2, 7.09, 23.51], [-1.99, 5.24, 24.29], [1.65, 7.73, 24.45], [-0.58, 2.95, 24.17], [-3.04, 2.98, 25.08], [4.1, 7.6, 25.19], [0.72, 5.47, 25.01], [0.75, 7.06, 26.02], [-4.67, 3.64, 25.76], [1.0, 8.83, 26.79], [-3.52, 6.79, 27.57], [-0.32, 6.68, 27.63], [-0.43, 9.89, 40.85], [-6.23, 6.38, 40.7], [-4.29, 5.43, 40.41], [1.54, 7.87, 39.11], [-0.41, 6.82, 38.76], [-0.44, 10.72, 37.86], [1.53, 7.4, 36.92], [-4.29, 6.34, 36.59], [1.53, 9.04, 35.41], [-0.41, 7.96, 35.09], [-6.21, 4.68, 34.16], [1.52, 8.49, 33.23], [-0.42, 7.41, 32.92], [1.59, 9.82, 31.48], [-0.32, 8.76, 31.21], [-6.46, 5.37, 31.21], [1.66, 9.59, 29.34], [-0.31, 8.72, 28.77], [-4.4, 4.72, 28.52], [-0.58, 10.79, 28.18], [-2.3, 2.79, 40.85], [-2.35, 6.38, 40.7], [-0.4, 5.43, 40.41], [-0.34, 0.78, 39.11], [3.48, 6.82, 38.76], [-2.32, 3.63, 37.86], [-0.34, 0.3, 36.92], [-0.41, 6.34, 36.59], [-0.35, 1.95, 35.41], [3.47, 7.96, 35.09], [-2.32, 4.68, 34.16], [-0.35, 1.4, 33.23], [3.47, 7.41, 32.92], [-0.42, 2.74, 31.48], [-2.28, 1.7, 31.35], [-2.45, 5.51, 31.19], [-0.58, 2.58, 29.32], [3.36, 8.82, 28.03], [-0.68, 4.7, 28.52], [-2.5, 3.92, 27.72], [1.58, 2.79, 40.85], [1.54, 6.38, 40.7], [3.49, 5.43, 40.41], [-6.24, 7.87, 39.11], [-8.18, 6.82, 38.76], [1.57, 3.63, 37.86], [-6.24, 7.4, 36.92], [3.48, 6.34, 36.59], [-6.24, 9.04, 35.41], [-8.18, 7.96, 35.09], [1.56, 4.68, 34.16], [-6.25, 8.49, 33.23], [-8.19, 7.41, 32.92], [-6.3, 9.83, 31.39], [-8.24, 8.77, 31.09], [1.63, 5.42, 31.19], [-6.3, 9.78, 29.18], [1.42, 1.87, 28.65], [3.34, 4.93, 28.14], [1.38, 3.99, 27.92], [-4.32, 9.89, 40.85], [-4.36, 13.48, 40.7], [-2.41, 12.53, 40.41], [-2.35, 7.87, 39.11], [-4.29, 6.82, 38.76], [-4.33, 10.72, 37.86], [-2.35, 7.4, 36.92], [-8.18, 6.34, 36.59], [-2.36, 9.04, 35.41], [-4.3, 7.96, 35.09], [-4.34, 11.77, 34.16], [-2.36, 8.49, 33.23], [-4.3, 7.41, 32.92], [-2.33, 9.7, 31.39], [-4.39, 8.75, 31.17], [-4.14, 12.44, 31.18], [-2.31, 8.96, 29.44], [-4.25, 8.81, 28.77], [-1.96, 11.95, 26.96], [-3.86, 10.9, 27.83]], "relaxed_positions_A": [[-1.28, 11.51, 7.15], [-2.78, 11.56, 7.48], [-1.88, 9.0, 8.1], [-1.7, 10.71, 8.89], [-2.02, 7.06, 8.81], [-7.28, 5.3, 9.74], [-3.71, 7.55, 9.57], [0.02, 10.18, 9.59], [-2.7, 10.07, 10.41], [-1.03, 7.65, 10.35], [-4.72, 5.32, 10.52], [0.58, 7.09, 11.26], [-4.89, 3.55, 11.27], [0.71, 8.86, 11.96], [-0.78, 11.15, 12.11], [-8.14, 6.6, 12.11], [-5.56, 6.56, 12.83], [-3.36, 11.18, 12.85], [-1.87, 8.87, 13.0], [-1.72, 10.64, 13.73], [-2.01, 7.1, 13.73], [-1.58, 12.42, 14.41], [-3.63, 7.59, 14.6], [-0.1, 10.15, 14.6], [-2.69, 10.15, 15.29], [-1.04, 7.59, 15.29], [-4.75, 5.32, 15.48], [0.58, 7.1, 16.17], [0.87, 10.64, 16.17], [0.72, 8.87, 16.85], [-0.75, 11.14, 17.05], [-8.16, 6.6, 17.05], [-5.57, 6.6, 17.73], [-3.34, 11.14, 17.73], [-1.87, 8.87, 17.92], [-1.72, 10.64, 18.61], [-2.01, 7.1, 18.61], [-1.58, 12.42, 19.3], [-3.63, 7.59, 19.49], [-0.1, 10.15, 19.49], [-2.69, 10.15, 20.17], [-1.04, 7.59, 20.17], [-4.75, 5.32, 20.36], [0.58, 7.1, 21.05], [0.87, 10.64, 21.05], [0.72, 8.87, 21.76], [-0.72, 11.13, 22.05], [-8.19, 6.56, 21.99], [-5.61, 6.65, 22.64], [-3.38, 11.17, 22.66], [-1.88, 8.86, 22.95], [-1.8, 10.64, 23.58], [-1.96, 7.06, 23.62], [-7.32, 5.32, 24.36], [-3.46, 7.67, 24.67], [-0.25, 10.11, 24.7], [-2.86, 10.31, 25.36], [-0.94, 7.53, 25.2], [-4.54, 5.38, 24.93], [-4.65, 6.97, 26.0], [-4.76, 10.66, 25.95], [-4.83, 8.79, 26.65], [-8.32, 7.0, 27.29], [-5.81, 6.08, 27.24], [3.33, 4.42, 7.15], [1.82, 4.47, 7.48], [-7.06, 9.0, 8.1], [2.9, 3.61, 8.89], [-7.2, 7.06, 8.81], [3.08, 5.3, 9.74], [-8.89, 7.55, 9.57], [-5.16, 10.18, 9.59], [1.9, 2.97, 10.41], [-6.21, 7.65, 10.35], [-4.14, 12.41, 10.52], [-4.6, 7.09, 11.26], [-4.31, 10.65, 11.27], [-4.47, 8.86, 11.96], [-5.96, 11.15, 12.11], [2.23, 6.6, 12.11], [4.8, 6.56, 12.83], [1.24, 4.08, 12.85], [-7.05, 8.87, 13.0], [2.88, 3.55, 13.73], [-7.19, 7.1, 13.73], [3.02, 5.32, 14.41], [-8.81, 7.59, 14.6], [-5.28, 10.15, 14.6], [1.91, 3.05, 15.29], [-6.22, 7.59, 15.29], [-4.17, 12.42, 15.48], [-4.6, 7.1, 16.17], [-4.31, 10.64, 16.17], [-4.46, 8.87, 16.85], [-5.93, 11.14, 17.05], [2.2, 6.6, 17.05], [4.79, 6.6, 17.73], [1.26, 4.05, 17.73], [-7.05, 8.87, 17.92], [2.88, 3.55, 18.61], [-7.19, 7.1, 18.61], [3.02, 5.32, 19.3], [-8.81, 7.59, 19.49], [-5.28, 10.15, 19.49], [1.91, 3.05, 20.17], [-6.22, 7.59, 20.17], [-4.17, 12.42, 20.36], [-4.6, 7.1, 21.05], [-4.31, 10.64, 21.05], [-4.45, 8.88, 21.75], [-5.98, 11.16, 21.86], [2.2, 6.57, 21.96], [4.83, 6.61, 22.66], [1.24, 4.1, 22.63], [-7.18, 8.87, 22.78], [2.87, 3.54, 23.43], [-7.24, 7.13, 23.55], [3.19, 5.29, 24.2], [-8.81, 7.65, 24.55], [-5.28, 10.03, 24.17], [1.93, 3.11, 25.14], [-6.23, 7.58, 25.08], [-3.93, 12.5, 25.57], [-0.07, 0.08, 26.14], [0.21, 3.73, 25.73], [-0.13, 1.89, 26.75], [2.25, 6.6, 27.13], [4.66, 6.79, 27.73], [-1.85, 4.42, 7.15], [-3.36, 4.47, 7.48], [-2.46, 1.9, 8.1], [-2.28, 3.61, 8.89], [3.16, 7.06, 8.81], [-2.1, 5.3, 9.74], [1.47, 7.55, 9.57], [-0.56, 3.08, 9.59], [-3.28, 2.97, 10.41], [4.15, 7.65, 10.35], [0.47, 5.32, 10.52], [-4.02, 14.18, 11.26], [0.29, 3.55, 11.27], [0.13, 1.77, 11.96], [-1.36, 4.05, 12.11], [-2.95, 6.6, 12.11], [-0.38, 6.56, 12.83], [-3.94, 4.08, 12.85], [3.31, 8.87, 13.0], [-2.3, 3.55, 13.73], [3.17, 7.1, 13.73], [-2.16, 5.32, 14.41], [1.55, 7.59, 14.6], [-0.68, 3.05, 14.6], [-3.27, 3.05, 15.29], [4.14, 7.59, 15.29], [0.43, 5.32, 15.48], [5.76, 7.1, 16.17], [0.29, 3.55, 16.17], [0.14, 1.77, 16.85], [-1.33, 4.05, 17.05], [-2.98, 6.6, 17.05], [-0.39, 6.6, 17.73], [-3.92, 4.05, 17.73], [3.31, 8.87, 17.92], [-2.3, 3.55, 18.61], [3.17, 7.1, 18.61], [-2.16, 5.32, 19.3], [1.55, 7.59, 19.49], [-0.68, 3.05, 19.49], [-3.27, 3.05, 20.17], [4.14, 7.59, 20.17], [0.43, 5.32, 20.36], [5.76, 7.1, 21.05], [0.29, 3.55, 21.05], [0.13, 1.78, 21.75], [-1.35, 4.11, 21.84], [-3.02, 6.59, 22.06], [-0.37, 6.61, 22.65], [-3.93, 4.0, 22.67], [3.34, 8.84, 22.72], [-2.23, 3.51, 23.38], [3.19, 7.09, 23.5], [-1.99, 5.23, 24.24], [1.65, 7.7, 24.44], [-0.58, 2.96, 24.15], [-3.06, 2.98, 25.03], [4.1, 7.58, 25.15], [0.73, 5.45, 25.04], [0.76, 7.05, 26.04], [-4.63, 3.63, 25.82], [1.03, 8.82, 26.77], [-3.48, 6.78, 27.53], [-0.33, 6.69, 27.6], [-0.45, 9.86, 40.89], [-6.25, 6.36, 40.75], [-4.3, 5.41, 40.46], [1.52, 7.85, 39.16], [-0.43, 6.8, 38.81], [-0.46, 10.7, 37.91], [1.51, 7.38, 36.97], [-4.31, 6.32, 36.63], [1.51, 9.02, 35.46], [-0.43, 7.93, 35.14], [-6.23, 4.65, 34.21], [1.5, 8.47, 33.28], [-0.44, 7.38, 32.96], [1.56, 9.88, 31.58], [-0.36, 8.8, 31.25], [-6.35, 5.41, 31.21], [1.63, 9.61, 29.39], [-0.34, 8.7, 28.84], [-4.39, 4.73, 28.57], [-0.53, 10.75, 28.08], [-2.32, 2.77, 40.89], [-2.36, 6.36, 40.75], [-0.42, 5.41, 40.46], [-0.36, 0.75, 39.16], [3.46, 6.8, 38.81], [-2.34, 3.6, 37.91], [-0.36, 0.28, 36.97], [-0.43, 6.32, 36.63], [-0.37, 1.92, 35.46], [3.45, 7.93, 35.14], [-2.34, 4.65, 34.21], [-0.37, 1.37, 33.28], [3.45, 7.38, 32.96], [-0.42, 2.76, 31.54], [-2.31, 1.71, 31.35], [-2.37, 5.53, 31.16], [-0.56, 2.54, 29.33], [3.35, 8.79, 28.18], [-0.65, 4.67, 28.52], [-2.49, 3.87, 27.74], [1.56, 2.77, 40.89], [1.52, 6.36, 40.75], [3.47, 5.41, 40.46], [-6.26, 7.85, 39.16], [-8.2, 6.8, 38.81], [1.55, 3.6, 37.91], [-6.26, 7.38, 36.97], [3.46, 6.32, 36.63], [-6.26, 9.02, 35.46], [-8.2, 7.93, 35.14], [1.54, 4.65, 34.21], [-6.27, 8.47, 33.28], [-8.21, 7.38, 32.96], [-6.31, 9.87, 31.48], [-8.24, 8.78, 31.12], [1.54, 5.48, 31.11], [-6.31, 9.8, 29.22], [1.44, 1.8, 28.69], [3.36, 4.88, 28.2], [1.4, 3.9, 27.81], [-4.33, 9.86, 40.89], [-4.38, 13.46, 40.75], [-2.43, 12.51, 40.46], [-2.37, 7.85, 39.16], [-4.31, 6.8, 38.81], [-4.35, 10.7, 37.91], [-2.37, 7.38, 36.97], [-8.2, 6.32, 36.63], [-2.38, 9.02, 35.46], [-4.32, 7.93, 35.14], [-4.36, 11.75, 34.21], [-2.38, 8.47, 33.28], [-4.32, 7.38, 32.96], [-2.36, 9.82, 31.49], [-4.4, 8.8, 31.22], [-4.31, 12.49, 31.18], [-2.33, 9.18, 29.46], [-4.27, 8.78, 28.84], [-1.97, 11.92, 26.94], [-3.93, 10.92, 27.81]], "largest_force_eV_per_A": 0.04}, "notes_on_the_results": {"warnings": ["Alone, the slab of TeO₃ carries a field, by which its bare levels were moved 0.16 eV.", "Alone, the slab of TeO₃ has states deep in its gap, as a face that isn't fully reconstructed does. Its bare levels, the dipole and the work may therefore be far from a real surface's, and so may the line-up where the crystals hardly bond.", "The Fermi level has reached r²SCAN's own conduction band, whose carriers hold it back, so the barriers are less sure. The edges are read just behind the relaxed atoms.", "A negative barrier's size isn't reliable, since the edges were corrected after the charge had settled, and the k-mesh misses the band's extremum. It means that there is little or no barrier, and that the other is about the gap.", "The joined cell has rearranged, moving an atom of Gd in Gd₂BiO₂ by 1.4 Å, and another search could end elsewhere.", "Alone, the slab of TeO₃ has rearranged, moving an atom of O by 1.8 Å. Its bare levels are that slab's, and the work is measured against it."]}, "run_times": ["structure search with the learned potential PET-MAD and D3 (272 atoms): 1,978 s on 16 vCPUs (AMD EPYC).", "r²SCAN+rVV10 potentials and edges of a bulk crystal in our DFT code (8 atoms): 7 s on 16 vCPUs (Intel Xeon).", "HSE06 band edges of a bulk crystal in our DFT code (8 atoms): 11 s on 16 vCPUs (AMD EPYC).", "r²SCAN+rVV10 relaxation of a slab in our DFT code, 11 runs (80 to 272 atoms): 739 to 11,220 s each on 16 vCPUs (AMD EPYC, Intel Xeon).", "r²SCAN+rVV10 single point of a slab in our DFT code, 3 runs (272 atoms): 2,366 to 4,848 s each on 60 vCPUs (AMD EPYC, Intel Xeon).", "r²SCAN+rVV10 relaxation of a slab in our DFT code (192 atoms): 905 s on 16 vCPUs (AMD EPYC).", "r²SCAN+rVV10 single point of a slab in our DFT code (192 atoms): 486 s on 16 vCPUs (AMD EPYC).", "r²SCAN+rVV10 single point of a slab in our DFT code, 3 runs (80 atoms): 470 to 1,209 s each on 16 vCPUs (AMD EPYC, Intel Xeon)."]}